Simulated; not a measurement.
{"title": "Pd dissolved in ordered Ti₂CN", "series": ["Guests in ordered Ti₂CN, between the sites", "Guests in ordered Ti₂CN, on the C site", "Guests in ordered Ti₂CN, on the N site", "Guests in ordered Ti₂CN, on the Ti site", "Pd in conducting nitrides, between the sites", "Pd in conducting nitrides, on a metal's site", "Pd in conducting nitrides, on a non-metal's site"], "method": "Plane-wave PAW DFT in our DFT code, in a neutral periodic cell of the ideal crystal, of fixed size, at 0 K, with no zero-point energy or spin–orbit coupling. The learned potential PET-OMat-S 1.0 proposed starting structures, and gives none of the values. r²SCAN relaxed them with quicker settings: a 2×2×2 k-mesh, a smearing of 0.2 eV, coarser grids, larger cores for a host's late metals, and plane waves that fade out around 390 eV. r²SCAN's energies are single points at those structures, on a 6×6×6 mesh (interpolated from a coarser one) with that cutoff at 510 eV and a search for lower electronic and magnetic states, and are extrapolated from a smearing of 0.1 eV to none. PBEsol, RPBE and optB86b-vdW gave single points on the coarse mesh, with spin only where r²SCAN has moments and with those structures stretched to each one's own lattice, and take r²SCAN's correction for the mesh.", "definitions": "A solution energy is that of putting one guest atom in the crystal, and is positive where that costs energy. The guest comes from face-centred cubic Pd. A removed host atom joins its own pure element (hexagonal close-packed Ti; diamond; N₂ gas), so energies for different sites aren't for one equilibrium. A relaxation volume is by how much the defect would swell the crystal at a fixed shape (which the bulk modulus also assumes), from the cell's pressure. The strain energy is roughly what that swelling would take off the solution energy, and hasn't been taken off.", "known_errors": "These solution energies haven't been checked against measurements. In tests, a final mesh 1.6 times as dense moved 9 solution energies by 0.03 eV on average (0.9% of their size, and 0.06 eV at most). Cells of twice the size moved 15 solution energies by 0.05 eV on average (1.4% of their size, and 0.19 eV at most). VASP in our DFT code's place moved 9 solution energies by 0.01 eV on average (0.3% of their size, and 0.03 eV at most).", "host": {"name": "ordered Ti₂CN", "structure": "rock salt with C and N in the γ-LiFeO₂ order, as a model of the random alloy", "space_group": "I4_1/amd (141)", "r²SCAN lattice constants, Å": [4.272, 4.272, 8.582], "r²SCAN bulk modulus, GPa": 280, "supercell": "128 sites, at least 12.08 Å from their images", "formation energy, eV per atom": {"r²SCAN": -1.54, "PBEsol": -1.47, "RPBE": -1.24, "optB86b-vdW": -1.49}, "r²SCAN mean Bader charges, e": {"Ti": 1.83, "C": -1.9, "N": -1.76}}, "sites": {"on the Ti site": {"solution energy, eV": {"against pure Ti": {"r²SCAN": 6.17, "PBEsol": 6.1, "RPBE": 5.8, "optB86b-vdW": 6.07}}, "agreement": "r²SCAN, PBEsol, RPBE and optB86b-vdW put it from 5.80 to 6.17 eV, a spread of 6% of r²SCAN's value.", "in r²SCAN": {"guest's nearest atoms' distances, Å": {"C": [2.03, 2.15, 2.15], "N": [2.35, 2.36, 2.43]}, "guest's Bader charge, e": 0.42, "guest's Bader volume, Å³": 12.9, "guest's moment, μB": 0.0, "relaxation volume, Å³": 3.6, "those distances in the perfect crystal, Å": {"C": [2.12, 2.14, 2.14], "N": [2.14, 2.14, 2.17]}, "guest's distance from the site, Å": 0.2, "largest move of a host atom, Å": 0.21, "strain energy of the fixed cell, eV": 0.01, "atoms around the guest (x y z from it, Å)": "C 0.00 0.00 2.03; C 0.00 2.14 -0.21; C 0.00 -2.14 -0.21; N -2.34 0.00 -0.27; N 2.34 0.00 -0.27; N 0.00 0.00 -2.43; Ti 0.00 2.14 1.90; Ti 0.00 -2.14 1.90; Ti -2.15 0.00 1.94; Ti 2.15 0.00 1.94; Ti -2.15 2.09 -0.25; Ti -2.15 -2.09 -0.25; Ti 2.16 2.09 -0.25; Ti 2.16 -2.09 -0.25; Ti 0.00 2.11 -2.35; Ti 0.00 -2.11 -2.35; Ti -2.14 0.00 -2.38; Ti 2.14 0.00 -2.38"}}, "on the C site": {"solution energy, eV": {"against pure C": {"r²SCAN": 4.93, "PBEsol": 4.61, "RPBE": 4.54, "optB86b-vdW": 4.62}}, "agreement": "r²SCAN, PBEsol, RPBE and optB86b-vdW put it from 4.54 to 4.93 eV, a spread of 8% of r²SCAN's value.", "in r²SCAN": {"guest's nearest atoms' distances, Å": {"Ti": [2.36, 2.36, 2.36, 2.36, 2.4, 2.4], "C": [3.03, 3.03, 3.03, 3.04], "N": [3.04, 3.04, 3.04, 3.04, 3.04, 3.04, 3.04, 3.04]}, "guest's Bader charge, e": -1.0, "guest's Bader volume, Å³": 16.9, "guest's moment, μB": 0.0, "relaxation volume, Å³": 13.2, "those distances in the perfect crystal, Å": {"Ti": [2.12, 2.12, 2.14, 2.14, 2.14, 2.14]}, "guest's distance from the site, Å": 0.0, "largest move of a host atom, Å": 0.28, "strain energy of the fixed cell, eV": 0.12, "atoms around the guest (x y z from it, Å)": "Ti 0.00 -2.36 0.00; Ti 0.00 2.36 0.00; Ti -2.36 0.00 -0.01; Ti 2.36 0.00 -0.01; Ti 0.00 0.00 2.40; Ti 0.00 0.00 -2.40; C 0.00 -2.14 2.14; C 0.00 2.14 2.14; C -2.14 0.00 -2.15; C 2.14 0.00 -2.15; N -2.15 -2.15 0.00; N -2.15 2.15 0.00; N 2.15 -2.15 0.00; N 2.15 2.15 0.00; N 0.00 -2.14 -2.16; N 0.00 2.14 -2.16; N -2.14 0.00 2.16; N 2.15 0.00 2.16"}}, "on the N site": {"solution energy, eV": {"against pure N": {"r²SCAN": 6.58, "PBEsol": 6.56, "RPBE": 5.64, "optB86b-vdW": 6.47}}, "agreement": "r²SCAN, PBEsol, RPBE and optB86b-vdW put it from 5.64 to 6.58 eV, a spread of 14% of r²SCAN's value.", "in r²SCAN": {"guest's nearest atoms' distances, Å": {"Ti": [2.37, 2.37, 2.39, 2.39, 2.4, 2.4], "C": [3.03, 3.03, 3.03, 3.03, 3.04, 3.04, 3.05, 3.05], "N": [3.05, 3.05, 3.05, 3.06]}, "guest's Bader charge, e": -0.96, "guest's Bader volume, Å³": 16.7, "guest's moment, μB": 0.0, "relaxation volume, Å³": 15.2, "those distances in the perfect crystal, Å": {"Ti": [2.14, 2.14, 2.14, 2.14, 2.17, 2.17]}, "guest's distance from the site, Å": 0.0, "largest move of a host atom, Å": 0.26, "strain energy of the fixed cell, eV": 0.16, "atoms around the guest (x y z from it, Å)": "Ti 0.00 0.00 2.37; Ti 0.00 0.00 -2.37; Ti 0.00 2.39 0.00; Ti 0.00 -2.39 0.00; Ti 2.40 0.00 0.00; Ti -2.40 0.00 0.00; C 2.14 2.14 0.00; C 2.14 -2.14 0.00; C -2.14 2.14 0.00; C -2.14 -2.14 0.00; C 0.00 2.15 -2.15; C 0.00 -2.15 -2.15; C 2.15 0.00 2.16; C -2.15 0.00 2.16; N 0.00 2.15 2.17; N 0.00 -2.15 2.17; N 2.15 0.00 -2.17; N -2.15 0.00 -2.17"}}, "added, as an interstitial": {"solution energy, eV": {"r²SCAN": 8.24, "PBEsol": 7.66, "RPBE": 7.55, "optB86b-vdW": 7.78}, "agreement": "r²SCAN, PBEsol, RPBE and optB86b-vdW put it from 7.55 to 8.24 eV, a spread of 8% of r²SCAN's value.", "in r²SCAN": {"form": "The guest is on a site of N, 0.08 Å from its centre. An atom of N (3.0 Å from the guest) stands on a site of C. An atom of C (2.1 Å from the guest) lies off the sites, 1.49 Å from an atom of C.", "guest's nearest atoms' distances, Å": {"C": [2.07], "Ti": [2.35, 2.35, 2.41, 2.41, 2.44, 2.5]}, "guest's Bader charge, e": -0.75, "guest's Bader volume, Å³": 15.8, "guest's moment, μB": 0.0, "relaxation volume, Å³": 20.8, "atoms around the guest (x y z from it, Å)": "C -1.52 1.01 -0.98; Ti 0.02 -2.35 -0.04; Ti 0.03 0.06 2.35; Ti 2.41 0.07 -0.05; Ti 0.06 0.14 -2.41; Ti 0.06 2.44 -0.09; Ti -2.49 -0.17 0.20; C -2.12 0.17 -2.07; C 0.01 -2.09 2.11; C -2.12 2.08 -0.14; C 2.15 -2.08 -0.04; N 0.00 -2.06 -2.19; C 0.00 2.20 2.09; N 2.17 0.07 2.14; N -2.16 -2.15 -0.01; N -2.16 0.03 2.18; C 2.17 0.08 -2.20; C 2.16 2.21 -0.05; N 0.09 2.30 -2.31", "strain energy of the fixed cell, eV": 0.3}}}, "run_times": ["r²SCAN relaxation of the perfect supercell, in our DFT code (128 atoms): 63 s on 16 vCPUs (AMD EPYC).", "r²SCAN single points at the full cutoff, on the fine mesh with a search for lower electronic states, and on the coarse mesh, in our DFT code (128 atoms): 909 s on 16 vCPUs (AMD EPYC).", "single points in PBEsol, RPBE, optB86b-vdW, in our DFT code (128 atoms): 143 s on 8 vCPUs (AMD EPYC).", "relaxations of a reference crystal or molecule in each functional, in our DFT code, 10 runs (1 to 8 atoms): 5 to 119 s each on 8 vCPUs (AMD EPYC, Intel Xeon).", "a search for single sites' forms with the learned potential PET-OMat-S 1.0, which only proposes structures, 3 runs (128 atoms): 52 to 83 s each on 4 vCPUs (AMD EPYC, Intel Xeon).", "r²SCAN relaxations of one site, in our DFT code, 3 runs (128 atoms): 86 to 128 s each on 8 vCPUs (AMD EPYC 9755).", "r²SCAN single points at the full cutoff, on the fine mesh with a search for lower electronic states, and on the coarse mesh, in our DFT code, 7 runs (128 to 129 atoms): 39 to 72 s each on one H100.", "single points in PBEsol, RPBE, optB86b-vdW, in our DFT code, 4 runs (128 to 129 atoms): 11 to 30 s each on one H100.", "a search for forms and paths with the learned potential PET-OMat-S 1.0, which only proposes structures, 2 runs (129 atoms): 2,267 to 3,116 s each on 8 vCPUs (Intel Xeon).", "a stretch of the search for the lowest path, which is many r²SCAN relaxations and elastic bands, in our DFT code (129 atoms): 158 s on one H100."]}